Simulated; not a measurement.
{"step": "Ta((CH3)3CNH)(NH2)* + H* → Ta(NH2)* + (CH3)3CNH2*", "face": "ε-TaN(10-11)", "method": "r²SCAN+rVV10 single points in two plane-wave PAW programs, our DFT code and VASP 6.6.1 (at 600 eV, mostly on its GW or hard potentials, with real-space projectors and from a rough start in RPBE), on a saddle and the minima on its two sides, as rev-vdW-DF2 made them from a learned potential's path. They share the slab of 96 atoms, the k-mesh and the smearing. Both values are without spin, so that they can be compared. rev-vdW-DF2 found no moment at the saddle, though r²SCAN may have a lower, magnetic state. The minima needn't be the lowest states of the reactants and products, and a star marks what is adsorbed. This tests the programs, and says nothing of the functional's own error.", "bonded": {"before": "Ta to 1 N and 4 Ta; N to 1 Ta (×2); H to 1 Ta", "top": "Ta to 1 N and 4 Ta; N to 1 Ta (×2)", "after": "Ta to 1 N and 4 Ta; N to 1 Ta (×2)"}, "top_above_the_minimum_before_it_eV": {"our DFT code": 2.094, "VASP": 2.094, "difference": "0.000 eV, 0.0% of their mean size"}, "top_above_the_minimum_after_it_eV": {"our DFT code": 0.348}, "failures": ["VASP, after: Its self-consistent calculation didn't converge in its time."], "run_times": ["r²SCAN+rVV10 single point on a slab in our DFT code, with a search for lower electronic states, 3 runs (116 atoms): 397 to 505 s each on 16 vCPUs (AMD EPYC, Intel Xeon)."]}